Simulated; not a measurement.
{"material": "P6₃/mmc Tc(10-11) on I4₁/amd HfSiO₄(110)", "family": "metals on semiconductors and insulators", "design": {"substrate": "HfSiO4", "film": "Tc", "fit": 1}, "method": "One abrupt interface between two stoichiometric slabs in vacuum, at 0 K, with the film strained to the substrate. Indices are on the axes of each space group's standard setting. Each crystal was relaxed beforehand in r²SCAN+rVV10 in VASP. The learned potential PET-MAD ranked its faces and endings, and with D3 chose the arrangement, and but for magnetic metals and some other magnets set the film's thinning and inner displacements and each slab's far face, which DFT holds as they are. r²SCAN+rVV10 in our DFT code (PAW, 480 eV, dipole correction) relaxed up to 6 Å on each side of the interface, and the same atoms of each slab alone, for up to three pairs of endings. The values are those of the pair with the highest work of separation less the cost of its two cuts, which is the potential's less what the bare slabs gain in DFT. Band edges are those of the unstrained bulk crystals in HSE06, plus any spin–orbit shift from r²SCAN in VASP, lined up by the atoms' potentials in each slab's middle, and followed to the interface along any field there.", "check_against_measurements": {"summary": "The barriers were compared with published measurements on 249 pairs, whatever face was measured and with a pair's two barriers related by its measured gap, and were 0.45 eV off for electrons and 0.53 for holes (root mean square), with the largest misses on wide gaps. Their differences between two substrates under one metal beat predicting none, though for electrons only narrowly without the gaps of over 5 eV, but those between two metals on one substrate didn't: they were 0.44 eV off against 0.38, though 70% of those measured at 0.2 eV or more had the right sign. The works were compared with those of 62 pairs, mostly from liquid drops on ceramics or glass and then raised by 28% (the median by which the solid metals' calculated surface energies exceed their liquids' measured surface tensions), and were 0.76 J/m² too high on average, most of all on nitrides, SiC and diamond, and their differences were worse than predicting none (1.04 against 0.54 J/m²). The dipole is unchecked. Where two metals' barriers were calculated to differ by 0.65 eV or more, the measured difference was typically a third of that, so a ranking of metals is the calculation's, and may not hold in real contacts. The 25 electron barriers that were calculated at 0.6 eV or less, with 1.5 eV or more for holes, were 0.5 eV too low on average. About a fifth of the library was added after this comparison: most of its magnets, ordered alloys and semimetals, every crystal of over 24 atoms, and those with Pr, Nd or a noble gas. Eleven electron barriers with those metals, seven of them Cr's, were then 0.77 eV off, or 0.43 without Cr on BN, which was 2.2 eV too low. Three more were stopped unfinished.", "properties": {"electron barrier": {"bar": "missed, with an error in a change of substrate of 0.63 eV, against a bar of 0.40 and 1.31 for predicting no change", "least_change_taken_as_resolved": "0.65 eV"}, "hole barrier": {"bar": "missed, with an error in a change of substrate of 0.80 eV, against a bar of 0.40 and 1.71 for predicting no change", "least_change_taken_as_resolved": "0.8 eV"}}, "failed": {"a barrier's change between two metals on one substrate": "an error of 0.44 eV, against a bar of 0.40 and 0.38 for predicting no change", "work of separation": "an error in a change of 1.04 J/m², against a bar of 0.45 and 0.54 for predicting no change"}}, "known_limit": "Against measurements of liquid metals on crystals with a gap, this method's works of separation did worse than predicting no change. They are those of ideal, clean faces, and can be many times the measured ones, above all on diamond, SiC and nitrides.", "warnings": ["Nothing tests how far the two crystals would react in time, or whether this interface could be grown. Other faces, endings or oxygen contents can give very different values."], "substrate": {"formula": "HfSiO4", "space_group": "I4_1/amd", "lattice_lengths_A": [6.557, 6.557, 5.963], "face": "(110)", "cells_in_the_ending": 1, "outer_planes_before_relaxing": "O₂, HfSi at 0.9 Å, O₂ at 1.7 Å, O₂ at 2.3 Å", "on_the_relaxed_bare_face": "each element's outermost atom lies at a depth of 0.0 Å for O, 0.8 Å for Si and 1.0 Å for Hf", "hse06_gap_eV": 7.29, "r2scan_rvv10_gap_without_spin_orbit_coupling_eV": 6.06, "spin_orbit_coupling_included": true, "bare_ionisation_energy_eV": 9.47, "bare_electron_affinity_eV": 2.18}, "film": {"formula": "Tc", "space_group": "P6_3/mmc", "lattice_lengths_A": [2.733, 2.733, 4.377], "face": "(10-11)", "cells_in_the_ending": 1, "outer_planes_before_relaxing": "Tc, Tc at 0.3 Å, Tc at 2.1 Å, Tc at 2.4 Å", "note": "The lattice lengths are the unstrained crystal's, and the bare levels the strained film's.", "bare_work_function_eV": 4.88}, "fit": "6 cells of Tc(10-11) on 3 of HfSiO₄(110), with [1-210] along [1-1-1], in 82.9 Å² and 216 atoms; the film is strained by +0.9% and +0.7% in the plane and −0.6% along its normal", "values": {"electron_barrier_eV": 2.47, "hole_barrier_eV": 4.82, "work_of_separation_J_per_m2": 1.65, "shortest_distance_across_A": 2.05, "interface_dipole_eV": 0.24}, "standard_errors": {}, "definitions": {"electron_barrier_eV": "The substrate's conduction edge less the Fermi level.", "hole_barrier_eV": "The Fermi level less the substrate's valence edge.", "work_of_separation_J_per_m2": "The energy to part the interface into two relaxed slabs, with the film still strained.", "shortest_distance_across_A": "The shortest distance between an atom of the substrate and one of the film.", "interface_dipole_eV": "How far joining raises the film's levels against the substrate's, from where a common vacuum level puts them."}, "search": ["the learned potential PET-MAD, with D3's dispersion, relaxed 32 placings, and has a work of separation of 1.82 J/m² for this one", "HfSiO₄ ends, before relaxing and in one cell of its face, in O₂, HfSi at 0.9 Å, O₂ at 1.7 Å, O₂ at 2.3 Å", "Tc ends, before relaxing and in one cell of its face, in Tc, Tc at 0.3 Å, Tc at 2.1 Å, Tc at 2.4 Å"], "other_endings": [], "bonding": "shortest distance across 2.05 Å (Tc–O, the film's atom first); contacts within 1.17 times their covalent radii and 0.7 Å of both atoms' shortest: Tc–O 10.9 per nm² at 2.05–2.35 Å, Tc–Hf 4.8 per nm² at 2.96–3.74 Å", "structure": {"cell_A": [[5.512, 0.0, 0.0], [-1.35, 15.046, 0.0], [0.0, 0.0, 44.8]], "symbols": "O O Hf Si O O O O Hf Si O O O O Hf Si O O O O Hf Si O O O O Hf Si O O O O Hf Si O O O O Hf Si O O O O Hf Si O O O O Hf Si O O O O Hf Si O O O O Hf Si O O O O Hf Si O O O O Hf Si O O O O Hf Si O O O O Hf Si O O O O Hf Si O O O O Hf Si O O O O Hf Si O O O O Hf Si O O O O Hf Si O O O O Hf Si O O O O Hf Si O O O O Hf Si O O O O Hf Si O O Tc Tc Tc Tc Tc Tc Tc Tc Tc Tc Tc Tc Tc Tc Tc Tc Tc Tc Tc Tc Tc Tc Tc Tc Tc Tc Tc Tc Tc Tc Tc Tc Tc Tc Tc Tc Tc Tc Tc Tc Tc Tc Tc Tc Tc Tc Tc Tc Tc Tc Tc Tc Tc Tc Tc Tc Tc Tc Tc Tc Tc Tc Tc Tc Tc Tc Tc Tc Tc Tc Tc Tc", "substrate_atoms": 144, "positions_from_the_learned_potential_A": [[4.17, 1.08, 7.27], [4.59, 3.93, 7.25], [1.4, 15.04, 8.31], [4.37, 2.51, 8.05], [3.02, 2.21, 9.0], [0.19, 2.81, 9.02], [1.32, 0.43, 9.69], [1.9, 4.59, 9.7], [1.61, 2.51, 10.52], [5.51, 0.0, 10.55], [5.38, 1.36, 11.41], [3.36, 3.65, 11.4], [0.61, 3.65, 12.0], [2.62, 1.36, 11.99], [4.37, 2.51, 12.86], [2.76, -0.0, 12.86], [4.68, 4.57, 13.72], [4.06, 0.44, 13.72], [2.92, 2.95, 14.32], [0.31, 2.07, 14.32], [5.51, -0.0, 15.18], [1.61, 2.51, 15.18], [1.47, 3.88, 16.03], [1.75, 1.14, 16.03], [4.51, 1.14, 16.64], [4.23, 3.88, 16.64], [2.76, -0.0, 17.5], [4.37, 2.51, 17.5], [3.06, 2.07, 18.35], [0.16, 2.95, 18.35], [1.3, 0.44, 18.96], [1.92, 4.57, 18.96], [1.61, 2.51, 19.81], [5.51, -0.0, 19.81], [5.36, 1.37, 20.68], [3.36, 3.66, 20.69], [0.61, 3.65, 21.33], [2.58, 1.38, 21.32], [4.35, 2.51, 22.12], [2.74, 0.0, 22.15], [4.67, 4.56, 23.03], [4.06, 0.46, 22.97], [2.89, 2.96, 23.67], [0.25, 2.07, 23.63], [4.14, 15.04, 24.43], [1.56, 2.49, 24.49], [1.33, 3.86, 25.36], [1.65, 1.06, 25.27], [1.88, 6.09, 7.27], [2.3, 8.94, 7.25], [0.47, 5.01, 8.31], [2.08, 7.52, 8.05], [0.73, 7.23, 9.0], [3.42, 7.83, 9.02], [4.54, 5.44, 9.69], [-0.39, 9.61, 9.7], [4.84, 7.52, 10.52], [3.22, 5.02, 10.55], [3.09, 6.38, 11.41], [1.07, 8.67, 11.4], [3.83, 8.67, 12.0], [0.33, 6.38, 11.99], [2.08, 7.52, 12.86], [0.47, 5.02, 12.86], [2.39, 9.59, 13.72], [1.77, 5.46, 13.72], [0.63, 7.96, 14.32], [3.53, 7.08, 14.32], [3.22, 5.02, 15.18], [4.84, 7.52, 15.18], [4.7, 8.89, 16.03], [-0.54, 6.15, 16.03], [2.22, 6.15, 16.64], [1.94, 8.89, 16.64], [0.47, 5.02, 17.5], [2.08, 7.52, 17.5], [0.78, 7.08, 18.35], [3.38, 7.96, 18.35], [4.53, 5.46, 18.96], [-0.37, 9.59, 18.96], [4.84, 7.52, 19.81], [3.22, 5.02, 19.81], [3.09, 6.37, 20.7], [1.08, 8.68, 20.7], [3.84, 8.66, 21.32], [0.34, 6.38, 21.32], [2.09, 7.52, 22.13], [0.47, 5.01, 22.18], [2.45, 9.58, 23.08], [1.76, 5.47, 23.07], [0.64, 7.98, 23.58], [3.51, 7.12, 23.68], [3.25, 5.02, 24.48], [-0.63, 7.49, 24.46], [-0.66, 8.86, 25.38], [-0.46, 6.06, 25.2], [-0.41, 11.11, 7.27], [0.01, 13.96, 7.25], [3.69, 10.03, 8.31], [-0.21, 12.54, 8.05], [3.96, 12.24, 9.0], [1.13, 12.84, 9.02], [2.25, 10.46, 9.69], [2.84, 14.62, 9.7], [2.55, 12.54, 10.52], [0.94, 10.03, 10.55], [0.81, 11.39, 11.41], [-1.21, 13.68, 11.4], [1.54, 13.68, 12.0], [3.56, 11.39, 11.99], [-0.21, 12.54, 12.86], [3.69, 10.03, 12.86], [0.1, 14.6, 13.72], [-0.51, 10.47, 13.72], [3.85, 12.98, 14.32], [1.25, 12.1, 14.32], [0.94, 10.03, 15.18], [2.55, 12.54, 15.18], [2.41, 13.91, 16.03], [2.69, 11.17, 16.03], [-0.07, 11.17, 16.64], [-0.35, 13.91, 16.64], [3.69, 10.03, 17.5], [-0.21, 12.54, 17.5], [4.0, 12.1, 18.35], [1.1, 12.98, 18.35], [2.24, 10.47, 18.96], [2.86, 14.6, 18.96], [2.55, 12.54, 19.81], [0.94, 10.03, 19.81], [0.8, 11.39, 20.69], [-1.22, 13.69, 20.7], [1.54, 13.68, 21.3], [3.56, 11.4, 21.33], [-0.2, 12.54, 22.12], [3.72, 10.03, 22.17], [0.1, 14.59, 23.02], [-0.52, 10.47, 23.06], [3.93, 12.93, 23.69], [1.28, 12.05, 23.57], [0.98, 10.03, 24.44], [2.54, 12.57, 24.45], [2.3, 14.05, 25.05], [2.62, 11.23, 25.42], [1.09, 2.1, 37.55], [2.48, 4.34, 37.29], [1.1, 5.89, 35.58], [1.1, 3.21, 35.28], [2.48, 4.75, 33.51], [2.47, 2.06, 33.14], [1.11, 3.62, 31.46], [2.47, 5.97, 31.06], [2.49, 2.46, 29.36], [1.1, 4.8, 29.02], [2.39, 6.37, 27.36], [2.69, 3.66, 27.03], [3.85, 2.1, 37.55], [-0.28, 4.34, 37.29], [3.86, 5.89, 35.58], [3.85, 3.21, 35.28], [-0.28, 4.75, 33.51], [5.23, 2.06, 33.14], [3.86, 3.62, 31.46], [-0.29, 5.95, 31.08], [-0.22, 2.48, 29.32], [3.87, 4.77, 29.03], [-0.38, 6.26, 27.29], [-0.16, 3.6, 26.98], [1.11, 12.13, 37.55], [2.5, 14.37, 37.29], [2.47, 0.88, 35.58], [1.11, 13.24, 35.28], [2.49, 14.78, 33.51], [2.49, 12.09, 33.14], [1.12, 13.64, 31.48], [3.88, 0.96, 31.09], [2.54, 12.47, 29.27], [1.2, 14.81, 29.08], [3.97, 1.47, 27.39], [2.58, 13.93, 27.08], [-0.28, 7.12, 37.55], [1.11, 9.36, 37.29], [-0.27, 10.91, 35.58], [-0.27, 8.22, 35.28], [1.11, 9.77, 33.51], [1.1, 7.07, 33.14], [-0.29, 8.63, 31.42], [1.1, 10.95, 31.08], [1.01, 7.46, 29.34], [-0.34, 9.93, 28.89], [1.17, 11.42, 27.15], [0.95, 8.62, 26.99], [3.87, 12.13, 37.55], [-0.26, 14.37, 37.29], [5.23, 0.88, 35.58], [3.87, 13.24, 35.28], [-0.26, 14.78, 33.51], [-0.27, 12.09, 33.14], [3.86, 13.62, 31.47], [1.12, 0.95, 31.11], [-0.24, 12.49, 29.4], [3.94, 14.83, 29.09], [1.21, 1.21, 27.32], [-0.2, 13.56, 27.16], [2.48, 7.12, 37.55], [3.87, 9.36, 37.29], [2.49, 10.91, 35.58], [2.48, 8.22, 35.28], [3.86, 9.77, 33.51], [3.86, 7.07, 33.14], [2.47, 8.63, 31.43], [3.85, 10.94, 31.07], [3.82, 7.51, 29.29], [2.38, 9.78, 28.98], [3.82, 11.43, 27.27], [3.5, 8.61, 26.99]], "relaxed_positions_A": [[4.17, 1.08, 7.27], [4.59, 3.93, 7.25], [1.4, 15.04, 8.31], [4.37, 2.51, 8.05], [3.02, 2.21, 9.0], [0.19, 2.81, 9.02], [1.32, 0.43, 9.69], [1.9, 4.59, 9.7], [1.61, 2.51, 10.52], [5.51, 0.0, 10.55], [5.38, 1.36, 11.41], [3.36, 3.65, 11.4], [0.61, 3.65, 12.0], [2.62, 1.36, 11.99], [4.37, 2.51, 12.86], [2.76, 0.0, 12.86], [4.68, 4.57, 13.72], [4.06, 0.44, 13.72], [2.92, 2.95, 14.32], [0.31, 2.07, 14.32], [5.51, 0.0, 15.18], [1.61, 2.51, 15.18], [1.47, 3.88, 16.03], [1.75, 1.14, 16.03], [4.51, 1.14, 16.64], [4.23, 3.88, 16.64], [2.76, 0.0, 17.5], [4.37, 2.51, 17.5], [3.06, 2.07, 18.35], [0.16, 2.95, 18.35], [1.3, 0.44, 18.96], [1.92, 4.57, 18.96], [1.61, 2.51, 19.81], [5.51, 0.0, 19.81], [5.36, 1.38, 20.66], [3.36, 3.65, 20.67], [0.61, 3.66, 21.29], [2.58, 1.37, 21.28], [4.35, 2.52, 22.13], [2.75, 0.0, 22.13], [4.67, 4.56, 23.02], [4.07, 0.47, 22.94], [2.89, 2.96, 23.62], [0.27, 2.07, 23.57], [4.14, 15.04, 24.4], [1.57, 2.48, 24.46], [1.36, 3.85, 25.33], [1.62, 1.06, 25.25], [1.88, 6.09, 7.27], [2.3, 8.94, 7.25], [0.47, 5.01, 8.31], [2.08, 7.52, 8.05], [0.73, 7.23, 9.0], [3.42, 7.83, 9.02], [4.54, 5.44, 9.69], [-0.39, 9.61, 9.7], [4.84, 7.52, 10.52], [3.22, 5.02, 10.55], [3.09, 6.38, 11.41], [1.07, 8.67, 11.4], [3.83, 8.67, 12.0], [0.33, 6.38, 11.99], [2.08, 7.52, 12.86], [0.47, 5.02, 12.86], [2.39, 9.59, 13.72], [1.77, 5.46, 13.72], [0.63, 7.96, 14.32], [3.53, 7.08, 14.32], [3.22, 5.02, 15.18], [4.84, 7.52, 15.18], [4.7, 8.89, 16.03], [-0.54, 6.15, 16.03], [2.22, 6.15, 16.64], [1.94, 8.89, 16.64], [0.47, 5.02, 17.5], [2.08, 7.52, 17.5], [0.78, 7.08, 18.35], [3.38, 7.96, 18.35], [4.53, 5.46, 18.96], [-0.37, 9.59, 18.96], [4.84, 7.52, 19.81], [3.22, 5.02, 19.81], [3.09, 6.38, 20.68], [1.09, 8.67, 20.68], [3.84, 8.67, 21.29], [0.33, 6.38, 21.29], [2.1, 7.52, 22.15], [0.47, 5.02, 22.17], [2.44, 9.57, 23.06], [1.76, 5.48, 23.04], [0.65, 7.97, 23.57], [3.54, 7.1, 23.62], [3.23, 5.02, 24.49], [-0.62, 7.47, 24.45], [-0.64, 8.84, 25.38], [-0.49, 6.06, 25.24], [-0.41, 11.11, 7.27], [0.01, 13.96, 7.25], [3.69, 10.03, 8.31], [-0.21, 12.54, 8.05], [3.96, 12.24, 9.0], [1.13, 12.84, 9.02], [2.25, 10.46, 9.69], [2.84, 14.62, 9.7], [2.55, 12.54, 10.52], [0.94, 10.03, 10.55], [0.81, 11.39, 11.41], [-1.21, 13.68, 11.4], [1.54, 13.68, 12.0], [3.56, 11.39, 11.99], [-0.21, 12.54, 12.86], [3.69, 10.03, 12.86], [0.1, 14.6, 13.72], [-0.51, 10.47, 13.72], [3.85, 12.98, 14.32], [1.25, 12.1, 14.32], [0.94, 10.03, 15.18], [2.55, 12.54, 15.18], [2.41, 13.91, 16.03], [2.69, 11.17, 16.03], [-0.07, 11.17, 16.64], [-0.35, 13.91, 16.64], [3.69, 10.03, 17.5], [-0.21, 12.54, 17.5], [4.0, 12.1, 18.35], [1.1, 12.98, 18.35], [2.24, 10.47, 18.96], [2.86, 14.6, 18.96], [2.55, 12.54, 19.81], [0.94, 10.03, 19.81], [0.79, 11.4, 20.67], [-1.21, 13.68, 20.67], [1.55, 13.68, 21.27], [3.56, 11.39, 21.29], [-0.2, 12.53, 22.13], [3.72, 10.03, 22.16], [0.1, 14.58, 22.99], [-0.51, 10.47, 23.04], [3.92, 12.93, 23.63], [1.3, 12.05, 23.53], [0.98, 10.05, 24.46], [2.55, 12.57, 24.43], [2.33, 14.06, 25.02], [2.61, 11.25, 25.42], [1.07, 2.14, 37.55], [2.46, 4.38, 37.29], [1.08, 5.93, 35.58], [1.08, 3.24, 35.29], [2.46, 4.79, 33.51], [2.45, 2.09, 33.14], [1.08, 3.69, 31.44], [2.45, 5.94, 31.1], [2.48, 2.52, 29.37], [1.09, 4.83, 29.02], [2.4, 6.43, 27.4], [2.62, 3.66, 27.05], [3.83, 2.14, 37.55], [-0.3, 4.38, 37.29], [3.84, 5.93, 35.58], [3.83, 3.24, 35.29], [-0.3, 4.79, 33.51], [5.21, 2.09, 33.14], [3.84, 3.64, 31.44], [-0.31, 5.94, 31.13], [-0.23, 2.52, 29.32], [3.87, 4.78, 29.03], [-0.36, 6.26, 27.36], [-0.3, 3.57, 26.97], [1.09, 12.17, 37.55], [2.48, 14.41, 37.29], [2.45, 0.91, 35.58], [1.09, 13.27, 35.29], [2.47, 14.82, 33.51], [2.47, 12.12, 33.14], [1.1, 13.69, 31.45], [3.86, 0.92, 31.13], [2.51, 12.51, 29.27], [1.15, 14.84, 29.1], [3.88, 1.5, 27.42], [2.59, 14.04, 27.05], [-0.3, 7.15, 37.55], [1.09, 9.39, 37.29], [-0.29, 10.94, 35.58], [-0.29, 8.26, 35.29], [1.09, 9.8, 33.51], [1.08, 7.11, 33.14], [-0.32, 8.7, 31.4], [1.08, 10.95, 31.11], [1.02, 7.56, 29.37], [-0.36, 9.92, 28.92], [1.19, 11.42, 27.16], [0.98, 8.61, 27.04], [3.85, 12.17, 37.55], [-0.28, 14.41, 37.29], [5.21, 0.91, 35.58], [3.85, 13.27, 35.29], [-0.28, 14.82, 33.51], [-0.29, 12.12, 33.14], [3.87, 13.68, 31.45], [1.09, 0.93, 31.15], [-0.26, 12.54, 29.38], [3.93, 14.82, 29.11], [1.18, 1.13, 27.32], [-0.19, 13.47, 27.12], [2.46, 7.15, 37.55], [3.85, 9.39, 37.29], [2.47, 10.94, 35.58], [2.46, 8.26, 35.29], [3.84, 9.8, 33.51], [3.84, 7.11, 33.14], [2.45, 8.66, 31.44], [3.82, 10.96, 31.11], [3.81, 7.55, 29.29], [2.4, 9.79, 29.01], [3.79, 11.42, 27.34], [3.51, 8.59, 26.99]], "largest_force_eV_per_A": 0.053}, "run_times": ["structure search with the learned potential PET-MAD and D3 (216 atoms): 643 s on 16 vCPUs (AMD EPYC).", "r²SCAN+rVV10 potentials and edges of a bulk crystal in our DFT code (12 atoms): 7 s on 16 vCPUs (AMD EPYC).", "HSE06 band edges of a bulk crystal in our DFT code (12 atoms): 29 s on 16 vCPUs (Intel Xeon).", "r²SCAN+rVV10 relaxation of a slab in our DFT code, 4 runs (72 to 216 atoms): 163 to 2,068 s each on 16 vCPUs (AMD EPYC).", "r²SCAN+rVV10 single point of a slab in our DFT code, 3 runs (72 to 216 atoms): 96 to 623 s each on 16 vCPUs (AMD EPYC)."]}